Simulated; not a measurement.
{"formula": "RaSrTa2O7", "space_group": "Immm", "property": "orbital make-up of the electronic states", "method": {"name": "r²SCAN, with Löwdin's projections of the states", "program": "our DFT code", "known_error": "In our tests on 61 crystals, our DFT code and VASP agreed within 0.05 eV on a centre and 1 point on a share nine times in ten, but another choice of orbitals often changes a share by 10 to 60% of itself, and typically moves a centre by 0.1 eV, or by 0.3 for an early metal's d and 0.7 for a metal's p."}, "notes": ["Our DFT code projects the states on free atoms' orbitals, made orthogonal by Löwdin's method, and our own script averages over energy, so counts and shares are approximate.", "A shell's centre is the mean energy of the middle 80% of its filled states, over all its element's atoms, and its marks are the means around their 10% and 90% points. Its count includes its share of the bonds, so a formally empty shell has one too.", "What a shell has below the lowest energy that is counted, as in the 2s bands of N, O and F, is left out, so its count can be short.", "Energies are from the valence-band top, and states are counted down to −12 eV. A shell may have gaps between its marks, so its centre is a mean and needn't be a level. Weight in a distant band can pull a mark far out, and the centre too.", "The shares of the highest filled and the lowest empty state are means over any states that are degenerate with them. Those within 0.3 eV can differ, since a flatter band nearby can outweigh that state.", "The rest of the states lies in shells that aren't named, such as most elements' outer s, or in no orbital, as between the atoms. Most metals' empty p shells aren't projected on, so their neighbours' counts and shares take in part of that weight.", "The empty d shells of Ra and Sr are projected on for the shares, and not for the counts.", "The d shells of Ra and Sr are wide enough to take in part of the neighbours' states, so their weight in the filled states can be too high.", "These states are calculated without spin–orbit coupling, which would split Ta 5d.", "The remaining notes are on the crystal's structure and ground state.", "Nearly all the compounds of Ra from which the hull is built are copies of like elements' compounds, so a missing competing phase is likelier than usual.", "The gap in r²SCAN is typically 20 to 30% too narrow, by our tests."], "structure": {"cell": {"a": 3.999, "b": 7.877, "c": 20.701}, "sites": [["Ra", "4i", 0, 0, 0.2364], ["Sr", "2a", 0, 0, 0], ["Sr", "2d", 0.5, 0, 0.5], ["Ta", "8l", 0, 0.2513, 0.3995], ["O", "4h", 0, 0.2159, 0.5], ["O", "4i", 0, 0, 0.3924], ["O", "4j", 0.5, 0, 0.0791], ["O", "8l", 0, 0.2464, 0.0905], ["O", "8l", 0, 0.2913, 0.3108]], "relaxed_in": "r²SCAN", "starting_structure": "a guess, made by putting other elements into another crystal's structure, with its cell estimated from like compounds, by learned potentials and a fit to DFT's volumes"}, "values": {"filled_shells": {"Ta 5d": {"electrons_per_atom": 2.4, "centre_eV": -3.63, "lower_mark_eV": -5.1, "upper_mark_eV": -2.0}, "O 2p": {"electrons_per_atom": 5.0, "centre_eV": -2.2, "lower_mark_eV": -4.5, "upper_mark_eV": -0.6}}, "shares_within_0.3_eV_of_the_valence_band_top_percent": {"O 2p": 97, "Sr 4d": 1, "the rest": 2}, "shares_within_0.3_eV_of_the_conduction_band_bottom_percent": {"Ta 5d": 94, "O 2p": 3, "Sr 4d": 2, "the rest": 1}, "shares_of_the_highest_filled_state_percent": {"O 2p": 98, "the rest": 2}, "shares_of_the_lowest_empty_state_percent": {"Ta 5d": 96, "Sr 4d": 3, "O 2p": 1}}, "ground_state": {"method": "r²SCAN", "program": "our DFT code", "energy_above_hull_meV_per_atom": 0, "magnetic_order": "none"}, "run_times": {"this_property": ["Our DFT code, r²SCAN single point with density of states, 2 runs (22 atoms, 7×7×7 k-mesh, 14×14×14 k-mesh for the density of states): 64 s to 4.3 min each on 16 vCPUs.", "Of these, the runs added for the analysis of the shells (methods run: r²SCAN) used 69 vCPU-minutes.", "Of these, the runs added for the analysis of the band edges (methods run: r²SCAN) used 17 vCPU-minutes.", "A calculation may also rest on runs that weren't added for it."]}}